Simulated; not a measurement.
{"formula": "RaAsH", "space_group": "R3m", "property": "band gap", "method": {"name": "HSE06, without phonons or spin–orbit coupling, but for the values that name the coupling", "program": "dft", "known_error": "In our tests on 150 semiconductors to which it gave 1 to 4 eV, HSE06 missed the measured gap by 0.3 eV on average, and was up to about 1 eV too narrow in ionic ones."}, "notes": ["The change that spin–orbit coupling makes to the gap is from HSE06 made self-consistent with it.", "In our tests on 16 gaps under 4 eV, HSE06 with the coupling was 0.2 eV narrower than measured on average, and it can be 1 eV narrower in an ionic crystal.", "Coordinates of k are in the reciprocal axes of the conventional cell.", "The remaining notes are on the crystal's structure and ground state.", "Nearly all the compounds of Ra from which the hull is built are copies of like elements' compounds, so a missing competing phase is likelier than usual."], "structure": {"cell": {"a": 5.163, "c": 11.01}, "sites": [["Ra", "3a", 0, 0, 0], ["As", "3a", 0, 0, 0.4964], ["H", "3a", 0, 0, 0.3562]], "relaxed_in": "r²SCAN+rVV10", "starting_structure": "a guess, made by putting other elements into another crystal's structure, with its cell estimated from like compounds, by learned potentials and a fit to DFT's volumes"}, "values": {"band_gap_eV": 1.52, "gap_type": "indirect", "valence_top_at": "Γ", "conduction_bottom_at": "zone-boundary point k = (0, 0.5, 1)", "least_direct_gap_eV": 1.9, "least_direct_gap_at": "zone-boundary point k = (0, 0.5, 1)", "band_gap_with_spin_orbit_eV": 1.35, "least_direct_gap_with_spin_orbit_eV": 1.69}, "ground_state": {"method": "r²SCAN+rVV10", "program": "dft", "energy_above_hull_meV_per_atom": 0, "band_gap_eV": 1.13, "band_gap_with_spin_orbit_eV": 0.98, "magnetic_order": "none"}, "run_times": {"this_property": ["HSE06 single point (3 atoms, 6×6×6 k-mesh): 10 s on 16 vCPUs (AMD EPYC).", "HSE06 single point with band energies (3 atoms, 50 k-points, bands at 2 k-points): 9 s on 16 vCPUs (AMD EPYC).", "HSE06+SOC single point with band energies (3 atoms, 50 k-points, bands at 2 k-points): 3.1 min on 16 vCPUs (AMD EPYC).", "Together these used 54 vCPU-minutes."]}}